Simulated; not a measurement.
{"property": "local vibrational modes of a defect", "host": "polar orthorhombic HfO₂", "formula": "HfO2", "defect": "C on a site of O paired with Zr on a site of Hf", "symbol": "C_O–Zr_Hf", "charge": "-2", "space_group_of_the_host": "Pca2_1", "series": ["Local modes of C on a site of O paired with another defect, in polar orthorhombic HfO₂", "Local modes of C_O–Zr_Hf in polar orthorhombic HfO₂, by charge", "Local modes of C_O–Zr_Hf(-2) across hosts"], "method": "Every value is calculated by DFT, and not measured, in the plane-wave PAW program VASP 6.6.1, and is in the meta-GGA r²SCAN unless it's under another method's name. The cell has 96 sites, on the lattice of r²SCAN in our DFT code, with one mean-value k-point, a cutoff of 500 eV and the PAW files C_GW_new, Hf_sv_GW, O_GW_new and Zr_sv_GW. Its charge has a uniform background, and its forces no correction for that. Each run began with a rough one in PBEsol, from neutral atoms, whose mismatch in charge can set off a BRMIX warning there. The form and spin that it starts from were the lowest at this charge in HSE06, in a search of many sites, shapes and spins in our DFT code, on an earlier build, in which this charge is stable for some Fermi levels. That leaves out states whose carrier spreads into the host's bands. Such a search misses a lower form in about 4% of cases. r²SCAN relaxed that start, and moved the light atom (C#1) by ±0.02 Å along three axes. The other force constants began as the perfect supercell's in r²SCAN, with guessed springs for new bonds. Those that a local mode needs were then calculated, by further moves along it, until at least 95% of it lay along calculated moves. That analysis is by our own code. To compare methods, the screened hybrid HSE06 and the GGAs PBEsol and RPBE were each set to relax the defect in that cell, and to move it there along the highest of those modes, up to three (only the highest of a degenerate set), allowing for a small change in their shape. All keep that one lattice. Each method's own would change its values. There is no dispersion term, spin–orbit coupling, temperature or zero-point expansion of the lattice.", "lab_check": "For modes of heavier atoms, r²SCAN passed a check against 45 measured lines in semiconductors, with none in an oxide. It found no mode for one. Its harmonic values of the rest were 2.0% off on average and 9% at worst, and its changes between defects in one host were 8% off, with the right sign in 269 of the 270 that were over 3%. HSE06 was about 2% off, and PBEsol and RPBE 3 to 4% too low. Over both H and heavier atoms, 45 isotope shifts were 4.6% off. Most of the measured lines were read in abstracts, reviews and tables, and no mode in a gap of the host's bands was among them.", "known_error": "In 95 defects in oxides, nitrides and other crystals with wide gaps, a cell of about twice this size changed local modes by 0.5% on average and 2.6% at most, but for one that relaxed otherwise. A 2×2×2 k-mesh changed those of about 120 defects by 0.2% on average and 3% at most. Harder PAW files at 950 eV changed 115 defects' modes by 0.5% on average and 7% at most. Moving every atom changed three defects' by at most 0.2%. A mode near a band's edge can count as local in one cell and not in another, and one can be missed if it's weakly localised, above all in a gap, or if it lies mostly on a displaced neighbour. Under 1,000 cm⁻¹ HSE06's values, which come from its forces, are now and then rough. ", "definitions": "A local mode here lies outside the perfect crystal's phonon bands (over 1% above their top, or in a gap and 2.5% clear of them), and has at least 30% of its kinetic energy on the light atoms and their neighbours. The defect's other atoms may have modes of their own, which are given apart, and only where they were calculated and lie over 2% above the bands. The point group is that of the atoms within about 3 Å of the defect, to 0.05 Å. Modes that it makes degenerate are given as one, at their mean, since the cell's shape and its k-points can split them, and can lower the point group too. Wavenumbers are harmonic unless they're called anharmonic, and are for each element's commonest isotope. Whether a mode shows in infrared absorption or Raman scattering isn't calculated. A light atom's force constants and own wavenumbers are with every other atom held, along its three principal axes, and aren't lines of a spectrum. Its quartiles are those of the wavenumbers among which its kinetic energy along that axis is shared once all atoms move. Inside the host's bands these are rough, since they rest mostly on the perfect crystal's force constants, and are no sharp lines. A small v is a vacancy.", "structure_in_r²SCAN": {"shape": "One Zr lies on a 7-fold site of Hf, with 1 C at 2.09 Å and 6 O at 2.12 to 2.29 Å. One C lies on a 4-fold site of O, with 3 Hf at 2.08 to 2.13 Å, 1 Zr at 2.09 Å and 3 O at 2.63 to 2.65 Å. Those two atoms are 2.09 Å apart.", "point_group": "C1", "atoms_Å": {"C#1": "0.000 0.000 0.000", "Hf#2": "-1.392 -0.905 -1.254", "Zr#3": "-1.049 1.333 1.220", "Hf#4": "1.499 -0.900 1.215", "Hf#5": "1.138 1.313 -1.238"}, "largest_force_left_eV/Å": 0.003}, "electrons_in_r²SCAN": {"net_spin_μB": 0, "least_gap_within_one_spin_at_the_k_point_eV": 3.37, "energies_of_other_net_spins_above_it_unrelaxed_eV": {"2 μB": 3.36}}, "top_of_the_host's_phonon_bands_in_r²SCAN": "786 cm⁻¹, from the force constants of a perfect cell of 144 sites. Those lack the long-range field of the longest longitudinal optical waves, which may lie higher, or in a gap. Without that field a gap among the optical bands can also close, and a mode in it then isn't listed.", "local_modes": [{"r²SCAN_wavenumber_cm⁻¹": 860, "degeneracy": 1, "lies": "9% above the host's phonon bands", "shares_of_its_kinetic_energy": {"C#1": 0.81}, "moves_for_a_longest_of_1": {"C#1": "0.65 0.25 0.72"}, "changes_of_bonds_with_those_moves": {"C#1–Hf#2": 1.0, "C#1–Zr#3": -0.27, "C#1–Hf#4": -0.77}, "isotopes_in_r²SCAN": [{"change": "¹³C in place of ¹²C at C#1", "wavenumber_cm⁻¹": 833, "shift_cm⁻¹": -26.7}], "by_method_cm⁻¹": {"r²SCAN": 860, "HSE06": 861, "PBEsol": 838, "RPBE": 859}, "methods'_range_as_%_of_their_mean": 2.7}], "light_atoms_in_r²SCAN": [{"atom": "C#1", "neighbours_Å": {"Hf#2": 2.081, "Zr#3": 2.089, "Hf#4": 2.13, "Hf#5": 2.133}, "principal_axes": [{"axis": "-0.65 -0.24 -0.72", "force_constant_eV/Å²": 28.8, "own_wavenumber_cm⁻¹": 808, "quartiles_cm⁻¹": [860, 860, 860]}, {"axis": "-0.75 0.03 0.67", "force_constant_eV/Å²": 21.9, "own_wavenumber_cm⁻¹": 705, "quartiles_cm⁻¹": [630, 770, 780]}, {"axis": "0.14 -0.97 0.20", "force_constant_eV/Å²": 19.4, "own_wavenumber_cm⁻¹": 663, "quartiles_cm⁻¹": [560, 710, 770]}]}], "bonds_by_method_Å": {"mean from C#1 to Hf#2, Hf#4 and Hf#5": {"r²SCAN": 2.115, "HSE06": 2.111, "PBEsol": 2.115, "RPBE": 2.109}}, "host_crystal": {"primitive_cell_Å": ["0.0000 5.0301 0.0000", "0.0000 0.0000 5.0588", "5.2461 0.0000 0.0000"], "supercell_matrices": {"96 sites": [[0, 0, 2], [1, 2, 0], [-2, 0, 1]]}}, "run_times": ["r²SCAN relaxation, force constants and local modes, in VASP, in the small cell (96 atoms): 3,256 s on 16 vCPUs (Intel Xeon).", "HSE06 relaxation and displacements, in VASP, in the small cell (96 atoms): 5,447 s on 32 vCPUs (Intel Xeon).", "PBEsol relaxation and displacements, in VASP, in the small cell (96 atoms): 931 s on 16 vCPUs (Intel Xeon).", "RPBE relaxation and displacements, in VASP, in the small cell (96 atoms): 1,102 s on 16 vCPUs (AMD EPYC).", "r²SCAN single point at another spin, in VASP, in the small cell (96 atoms): 337 s on 32 vCPUs (AMD EPYC)."]}